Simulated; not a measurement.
{"formula": "Sr3Pd2O6", "space_group": "C2/c", "property": "magnetic ground state among collinear orders", "method": {"name": "r²SCAN", "program": "dft", "known_error": "On insulators without a U in our tests, it told rightly whether a magnet has a net moment or is an antiferromagnet in 124 of 135, missed measured ordered moments by 0.4 μB on average, and gave an order to 9 of 22 that really have none. Its competing phases and elements may have used one too. Put on one zero, their energies agreed within 0.13 meV per atom in nine of ten, but about one magnetic run in fifty ended in another state."}, "notes": ["In our tests on compounds of Rh, Ir, Pd, Pt or Au with oxygen or a halogen, the gap in r²SCAN was typically 30 to 50% narrower than HSE06's, which may itself be too wide."], "structure": {"cell": {"a": 9.382, "b": 9.823, "c": 6.738, "beta": 90.57}, "sites": [["Sr", "4e", 0, 0.0964, 0.25], ["Sr", "8f", 0.1849, 0.4254, 0.3735], ["Pd", "4c", 0.25, 0.25, 0], ["Pd", "4e", 0, 0.6836, 0.25], ["O", "8f", 0.0555, 0.331, 0.0436], ["O", "8f", 0.1532, 0.07, 0.933], ["O", "8f", 0.2168, 0.3158, 0.7187]], "relaxed_in": "r²SCAN", "starting_structure": "a guess, made by putting other elements into another crystal's structure, and relaxing or resizing it with learned potentials"}, "values": {"magnetic_order": "none", "kind_of_order_is_decided_in_this_method": true, "net_moment_μB_per_formula_unit": 0.0}, "ground_state": {"method": "r²SCAN", "program": "dft", "energy_above_hull_meV_per_atom": 0}, "notes_on_the_results": {"notes": ["No moments survive from a start with parallel spins."]}}